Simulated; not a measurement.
{"reaction": "HfCl4 + PH3 → Hf(PH2)Cl3 + HCl", "what": "Protolysis in the gas: the PH2 of PH3 takes the place of Cl on Hf, and that leaves with its H.", "about": "One reaction of two uncharged molecules in the gas. The first is a precursor for atomic layer or chemical vapour deposition, a fragment of one or the product of its earlier exchanges, and the other a co-reactant, etchant, by-product or radical that it may meet. Such reactions run where doses overlap, and are only analogues of those on a surface. The reaction was listed by rule, so the same pair may react faster in another way, and its molecules may never have been made. Each is taken as a monomer, though some, such as BH3 and many of Al's, dimerise. Formulas show which atoms are joined, and no multiple bonds.", "method": {"program": "PySCF 2.15.1, in Gaussian basis sets with density fitting. Elements beyond Kr have scalar-relativistic core potentials, and lighter ones no relativity.", "search": "The learned potential OrbMol-v2 searched each molecule's shapes, conformers and spins. It sought the path from random guesses with the bonds half made, and by drawing the free molecules together, and followed each saddle down on both sides. Isomers of one complex are taken to interconvert freely.", "structures": "The lowest few forms of each molecule and the lowest path's saddles were relaxed in ωB97X-D3(BJ), in def2-TZVP with def2-SVP on C and H. So were that path's intermediates, and the reactants' complex and the deepest one where the potential binds them by over 34 kJ/mol, in one whole spin. That functional also gave the harmonic vibrations (by finite differences), the dipoles, the Mayer bond orders and the Hirshfeld charges, whose free atoms are spherical, spin-restricted Hartree–Fock ones.", "energies": "Single points on those structures in def2-TZVPD, with no counterpoise correction. ωB97M-V is the main method, and each molecule has the spin that is lowest in it. Open shells are unrestricted, and so is a singlet saddle, pair's complex or molecule with a partly filled d shell, where ωB97X-D3(BJ) finds that lower. Those states were tested for stability only in that functional, from which the others start. The d⁰ molecules of Cr, Ru and Os were tested too, unless a doubt says otherwise, but are taken as open shells only where all four functionals prefer that by 8 kJ/mol or more, since exact exchange favours it. Other singlet molecules are restricted and untested. r²SCAN has no exact exchange, and usually puts barriers too low. Spin–orbit coupling is left out, but for the levels of free O, OH and halogen atoms, which are from separate first-order PBE0 runs in our DFT code.", "CCSD(T)": "On restricted Hartree–Fock orbitals with a frozen core, in def2-TZVPP, plus MP2's change on going to def2-QZVPP. It isn't extrapolated to a complete basis. Transition metals' outer s and p shells, and the d shells of Ga to Br and In to I, are correlated in these valence bases with no counterpoise correction, which overbinds their saddles and complexes (by up to 26 kJ/mol, or 39%, in a few tests in MP2).", "thermal_terms": "Ideal gases at 1 bar, of rigid rotors with unscaled harmonic vibrations, each in one conformer. The entropy of modes under about 100 cm⁻¹ is damped by Grimme's formula. All the methods share these terms.", "rates": "Transition-state theory from the free reactants over each saddle, with Eckart's tunnelling. That is in series with their meeting, as hard spheres 5 Å across, and with the products' parting, by detailed balance with such a meeting (or for a single product, with its falling apart at kT/h). They're forward rates, in the limit of high pressure, with any complex in a steady state. An error of 10 kJ/mol changes one eightfold at 300 °C. The shared entropies' error can be tenfold too, and isn't in the spread."}, "known_errors": ["Against measurements on small molecules, ωB97M-V missed three of our five marks. Its reaction enthalpies are off by 7 kJ/mol on average (8%) in 27 cases with no transition metal, which passed, and by 20 (24%) in 14 with one, which missed. Its 16 rates of abstraction are off threefold on average, which passed. Its 12 other rates are off twentyfold, and their changes between like cases by 106%, which missed. The worst are its only two of transition metals: Ti(NMe2)4 with NH3 is ten million times too slow, for no known reason, and Fe(CO)4 with H2, which changes spin, 20,000 times too fast. Its 20 activation energies are off by 7 kJ/mol (42%), which missed. In that order CCSD(T), which lacks that Ti case, is off by 6%, 16%, elevenfold, eightfold and 21%. Four more cases have no calculated rate. Nearly all the rates are of silanes and germanes, and none is of Mo, W, Ru, Rh or Ir, nor of an exchange between centres, a silylation, an addition to an oxo or a transfer of O.", "In 47 random cases with a rate, most of them small, a separate search from other random starts gave one over ten times higher in 1 (2%), by 300,000 times, and over ten times lower in 2.", "DFT refines only the potential's lowest saddle for a stage, unless that fails. "], "molecules": {"HfCl4": {"spin": "singlet", "reacting_bonds": ["Hf–Cl 2.31 Å, order 1.17"], "charges_e": ["Hf +0.66"], "dipole_D": 0.0, "symmetry_number": 12}, "PH3": {"spin": "singlet", "reacting_bonds": ["H–P 1.42 Å, order 0.98"], "dipole_D": 0.72, "symmetry_number": 3}, "Hf(PH2)Cl3": {"spin": "singlet", "reacting_bonds": ["Hf–P 2.53 Å, order 1.11"], "charges_e": ["Hf +0.61"], "dipole_D": 0.41, "symmetry_number": 1}, "HCl": {"spin": "singlet", "reacting_bonds": ["H–Cl 1.28 Å, order 0.99"], "dipole_D": 1.26, "symmetry_number": 1}}, "reaction_enthalpy_at_298_K_kJ_mol": {"ωB97M-V": 144.7, "PW6B95-D3(BJ)": 142.7, "PBE0-D3(BJ)": 137.0, "r²SCAN-D4": 143.8, "CCSD(T)": 143.6, "range": "7.7 kJ/mol, 5% of their mean size", "signs": "agree"}, "of_which_zero_point_kJ_mol": -5.9, "reaction_entropy_at_298_K_J_mol_K": 21.4, "ωB97M-V_reaction_free_energy_at_1_bar_kJ_mol": {"100 °C": 136.8, "200 °C": 134.6, "300 °C": 132.2, "400 °C": 129.7}, "paths": [{"whole_spin": "singlet", "tries": 192, "path": "The lowest found. A lower one may exist.", "stages": [{"saddle_between": "the reactants' complex and the products' complex, by descents in DFT", "imaginary_mode_cm-1": "542i", "enthalpy_over_the_free_reactants_at_298_K_kJ_mol": {"ωB97M-V": 150.2, "PW6B95-D3(BJ)": 142.9, "PBE0-D3(BJ)": 127.5, "r²SCAN-D4": 131.4, "CCSD(T)": 149.9, "range": "22.7 kJ/mol, 16% of their mean size", "signs": "agree"}, "of_which_zero_point_kJ_mol": -3.7, "entropy_at_298_K_J_mol_K": -128.5, "parting": ["Hf–Cl 2.72 Å, order 0.43", "H–P 1.84 Å, order 0.34"], "forming": ["Hf–P 2.64 Å, order 0.82", "H–Cl 1.44 Å, order 0.61"], "charge_on_the_first_reactants_atoms_e": -0.05, "structure_Å": "Hf 0.00 0.00 0.00; Cl -0.49 0.80 2.13; Cl -1.72 0.01 -1.58; Cl 0.27 -2.27 0.40; Cl 0.50 2.56 -0.76; P 2.51 0.34 -0.73; H 2.46 -0.02 -2.10; H 1.84 2.04 -0.68; H 3.41 -0.63 -0.24"}], "lowest_complexes_found": [{"what": "the reactants' complex", "enthalpy_over_the_free_reactants_at_298_K_kJ_mol": {"ωB97M-V": -38.5, "PW6B95-D3(BJ)": -40.8, "PBE0-D3(BJ)": -45.6, "r²SCAN-D4": -39.5, "range": "7.1 kJ/mol, 17% of their mean size", "signs": "agree"}, "entropy_at_298_K_J_mol_K": -136.3, "parting": ["Hf–Cl 2.35 Å, order 1.07", "H–P 1.41 Å, order 0.96"], "forming": ["Hf–P 2.79 Å, order 0.45", "H–Cl 3.63 Å, order 0.00"], "charge_on_the_first_reactants_atoms_e": -0.23}]}], "rates": {"°C": [100, 200, 300, 400], "log10_rate_constant_cm3_per_molecule_and_s": {"ωB97M-V": [-34.1, -29.5, -26.5, -24.3], "PW6B95-D3(BJ)": [-33.1, -28.7, -25.8, -23.8], "PBE0-D3(BJ)": [-31.0, -27.1, -24.5, -22.6], "r²SCAN-D4": [-31.6, -27.5, -24.8, -22.9], "CCSD(T)": [-34.1, -29.5, -26.5, -24.3], "range": [3.1, 2.4, 2.0, 1.7]}, "ωB97M-V_log10_chance_per_collision": [-24.7, -20.2, -17.2, -15.0], "ωB97M-V_limited_at_300_°C_by": "a saddle", "ωB97M-V_tunnelling_factor_at_the_highest_saddle": [1.2, 1.1, 1.1, 1.1]}, "run_times": ["search over shapes, conformers and spins, with the learned potential OrbMol-v2, 4 runs (2 to 7 atoms): 10 to 18 s each on 4 vCPUs (AMD EPYC, Intel Xeon).", "ωB97X-D3(BJ) relaxations and vibrations, and single points in four functionals, in PySCF, 2 runs (5 to 7 atoms): 163 to 181 s each on 8 vCPUs (AMD EPYC).", "ωB97X-D3(BJ) relaxations and vibrations, and single points in four functionals, in PySCF, 2 runs (2 to 4 atoms): 8 to 21 s each on 4 vCPUs (AMD EPYC).", "search for a reaction's path, with the learned potential OrbMol-v2, 2 runs (9 atoms): 205 to 261 s each on 16 vCPUs (AMD EPYC).", "ωB97X-D3(BJ) saddle search and vibrations, and single points in four functionals, in PySCF (9 atoms): 1,258 s on 8 vCPUs (AMD EPYC).", "ωB97X-D3(BJ) relaxation of a complex, its vibrations, and single points in four functionals, in PySCF (9 atoms): 618 s on 8 vCPUs (Intel Xeon).", "CCSD(T) in a triple-zeta basis, and MP2 in that and a quadruple-zeta one, in PySCF (9 atoms): 1,293 s on 16 vCPUs (AMD EPYC).", "CCSD(T) in a triple-zeta basis, and MP2 in that and a quadruple-zeta one, in PySCF, 2 runs (5 to 7 atoms): 256 to 651 s each on 8 vCPUs (AMD EPYC).", "CCSD(T) in a triple-zeta basis, and MP2 in that and a quadruple-zeta one, in PySCF, 2 runs (2 to 4 atoms): 4 to 7 s each on 4 vCPUs (AMD EPYC)."]}